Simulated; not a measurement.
{"material": "I-4 ZnIn₂Se₄(100) on F-43m AlP(110)", "family": "junctions of semiconductors and insulators", "design": {"substrate": "AlP", "film": "ZnIn2Se4", "fit": 1}, "method": "One abrupt interface between two stoichiometric slabs in vacuum, at 0 K, with the film strained to the substrate. Indices are on the axes of each space group's standard setting. Each crystal was relaxed beforehand in r²SCAN+rVV10 in VASP. The learned potential PET-MAD ranked its faces and endings, and with D3 chose the arrangement, and but for magnetic metals and some other magnets set the film's thinning and inner displacements and each slab's far face, which DFT holds as they are. r²SCAN+rVV10 in our DFT code (PAW, 480 eV, dipole correction) relaxed up to 6 Å on each side of the interface, and the same atoms of each slab alone, for up to three pairs of endings. The values are those of the pair with the highest work of separation less the cost of its two cuts, which is the potential's less what the bare slabs gain in DFT. Band edges are those of the unstrained bulk crystals in HSE06, plus any spin–orbit shift from r²SCAN in VASP, lined up by the atoms' potentials in each slab's middle, and followed to the interface along any field there.", "check_against_measurements": {"summary": "The valence offsets were compared with published measurements on 103 pairs, whatever face was measured, and the conduction offsets on 40, many of them derived from measured gaps. They were 0.91 and 0.93 eV off (root mean square). Half of the valence offsets were within 0.38 eV, but 19 missed by over 1 eV, and the worst by 3.9 eV. Sorted afterwards, those with a face that is said to be made neutral by a partly filled plane, or with a warning of a field, did no better than predicting no change, and those with a gap of over 6 eV were about 1.2 eV off. The work and the dipole are unchecked. About a fifth of the library was added after this comparison: most of its magnets, ordered alloys and semimetals, every crystal of over 24 atoms, and those with Pr, Nd or a noble gas.", "properties": {"valence offset": {"bar": "missed, with a mean error in a change of 0.92 eV, against a bar of 0.35 and 1.76 for predicting no change", "least_change_taken_as_resolved": "0.95 eV"}, "conduction offset": {"bar": "missed, with a mean error in a change of 0.70 eV, against a bar of 0.35 and 1.42 for predicting no change", "least_change_taken_as_resolved": "0.95 eV"}}}, "known_limit": "Our DFT code often warns that a k-mesh, which is shifted off Γ, lacks the crystal's symmetry. For 107 bulk crystals with that warning, the HSE06 gaps were within 0.1 eV of VASP's. Its effect on the slabs is untested.", "warnings": ["Nothing tests how far the two crystals would react in time, or whether this interface could be grown. Other faces, endings or oxygen contents can give very different values."], "caution": "Some of these results are doubtful; see the notes after them.", "substrate": {"formula": "AlP", "space_group": "F-43m", "lattice_lengths_A": [5.464, 5.464, 5.464], "face": "(110)", "cells_in_the_ending": 1, "outer_planes_before_relaxing": "AlP, AlP at 1.9 Å", "on_the_relaxed_bare_face": "each element's outermost atom lies at a depth of 0.0 Å for P and 0.6 Å for Al", "hse06_gap_eV": 2.27, "r2scan_rvv10_gap_without_spin_orbit_coupling_eV": 1.86, "spin_orbit_coupling_included": false, "bare_ionisation_energy_eV": 6.29, "bare_electron_affinity_eV": 4.02}, "film": {"formula": "ZnIn2Se4", "space_group": "I-4", "lattice_lengths_A": [5.704, 5.704, 11.548], "face": "(100)", "cells_in_the_ending": 1, "outer_planes_before_relaxing": "Se₂, ZnIn₂ at 1.6 Å, Se₃ at 3.0 Å (the cut goes through a plane of Se₃, and leaves it partly filled, with Se₂)", "on_the_relaxed_bare_face": "each element's outermost atom lies at a depth of 0.0 Å for Se, 1.4 Å for In and 2.0 Å for Zn", "note": "The lattice lengths are the unstrained crystal's, and the bare levels the strained film's.", "hse06_gap_eV": 1.82, "r2scan_rvv10_gap_without_spin_orbit_coupling_eV": 1.47, "spin_orbit_coupling_included": true, "bare_ionisation_energy_eV": 6.76, "bare_electron_affinity_eV": 4.94}, "fit": "1 cell of ZnIn₂Se₄(100) on 3 of AlP(110), with [010] along [001], in 63.3 Å² and 116 atoms; the film is strained by +0.4% and −4.2% in the plane and +2.5% along its normal", "values": {"valence_offset_eV": 0.24, "conduction_offset_eV": -0.2, "work_of_separation_J_per_m2": 0.63, "shortest_distance_across_A": 2.37, "interface_dipole_eV": 0.71, "alignment": "straddling (type I), with the lower conduction edge in ZnIn₂Se₄ and the higher valence edge in ZnIn₂Se₄"}, "standard_errors": {}, "definitions": {"valence_offset_eV": "The film's valence edge less the substrate's.", "conduction_offset_eV": "The film's conduction edge less the substrate's.", "work_of_separation_J_per_m2": "The energy to part the interface into two relaxed slabs, with the film still strained.", "shortest_distance_across_A": "The shortest distance between an atom of the substrate and one of the film.", "interface_dipole_eV": "How far joining raises the film's levels against the substrate's, from where a common vacuum level puts them."}, "search": ["the learned potential PET-MAD, with D3's dispersion, relaxed 32 placings, and has a work of separation of 0.62 J/m² for this one", "AlP ends, before relaxing and in one cell of its face, in AlP, AlP at 1.9 Å", "ZnIn₂Se₄ ends, before relaxing and in one cell of its face, in Se₂, ZnIn₂ at 1.6 Å, Se₃ at 3.0 Å (the cut goes through a plane of Se₃, and leaves it partly filled, with Se₂)"], "other_endings": [], "bonding": "shortest distance across 2.37 Å (Se–Al, the film's atom first); contacts within 1.17 times their covalent radii and 0.7 Å of both atoms' shortest: Se–Al 3.2 per nm² at 2.37–2.39 Å, Zn–P 1.6 per nm² at 2.42 Å, In–P 1.6 per nm² at 2.71 Å", "structure": {"cell_A": [[0.0, 5.464, 0.0], [-11.59, 0.0, 0.0], [0.0, 0.0, 56.0]], "symbols": "Al P Al P Al P Al P Al P Al P Al P Al P Al P Al P Al P Al P Al P Al P Al P Al P Al P Al P Al P Al P Al P Al P Al P Al P Al P Al P Al P Al P Al P Al P Se Se Zn In In Se Se Se Se Zn In In Se Se Se Se Zn In In Se Se Se Se Zn In In Se Se Se Se Zn In In Se Se Se Se Zn In In Se Se Se Se Zn In In Se Se Se Se Zn In In Se Se", "substrate_atoms": 60, "positions_from_the_learned_potential_A": [[-5.8, 2.33, 7.38], [-7.73, 1.22, 6.77], [-7.73, 0.0, 8.8], [-5.8, 4.1, 8.89], [-5.79, 2.72, 10.83], [-7.73, 1.34, 10.79], [-7.73, 0.0, 12.74], [-5.8, 4.1, 12.74], [-5.8, 2.73, 14.67], [-7.73, 1.37, 14.67], [-7.73, 0.0, 16.6], [-5.8, 4.1, 16.6], [-5.8, 2.73, 18.53], [-7.73, 1.37, 18.53], [-7.7, 5.45, 20.44], [-5.8, 4.06, 20.53], [-5.74, 2.73, 22.53], [-7.7, 1.36, 22.4], [-7.73, 5.13, 23.98], [-5.74, 4.14, 24.53], [-1.94, 2.33, 7.38], [-3.87, 1.22, 6.77], [-3.86, 0.0, 8.8], [-1.93, 4.1, 8.89], [-1.93, 2.72, 10.83], [-3.86, 1.34, 10.79], [-3.86, 0.0, 12.74], [-1.93, 4.1, 12.74], [-1.93, 2.73, 14.67], [-3.86, 1.37, 14.67], [-3.86, 0.0, 16.6], [-1.93, 4.1, 16.6], [-1.93, 2.73, 18.53], [-3.86, 1.37, 18.53], [-3.87, 5.45, 20.43], [-1.94, 4.1, 20.44], [-1.96, 2.79, 22.43], [-3.85, 1.37, 22.32], [-3.74, 5.43, 24.18], [-1.91, 3.99, 24.42], [-9.66, 2.33, 7.38], [-0.0, 1.22, 6.77], [-0.0, 0.0, 8.8], [-9.66, 4.1, 8.89], [-9.66, 2.72, 10.83], [-11.59, 1.34, 10.79], [0.0, 0.0, 12.74], [-9.66, 4.1, 12.74], [-9.66, 2.73, 14.67], [0.0, 1.37, 14.67], [0.0, 0.0, 16.6], [-9.66, 4.1, 16.6], [-9.66, 2.73, 18.53], [0.0, 1.37, 18.53], [-0.01, 5.44, 20.42], [-9.64, 4.09, 20.49], [-9.67, 2.65, 22.39], [-0.03, 1.4, 22.27], [-0.09, 5.31, 24.0], [-9.71, 3.97, 24.35], [-6.19, 4.97, 49.23], [-9.46, 2.19, 49.18], [-10.32, 1.27, 47.25], [-5.33, 0.58, 47.17], [-7.92, 3.66, 47.85], [-0.61, 2.41, 46.24], [-3.34, 4.8, 46.13], [-9.06, 5.17, 45.96], [-6.52, 2.39, 45.87], [-4.89, 3.65, 44.56], [-10.64, 3.69, 44.57], [-1.97, 0.94, 44.58], [-6.41, 5.14, 43.3], [-9.15, 2.07, 43.18], [-3.37, 2.5, 43.05], [-0.6, 4.95, 42.93], [-10.7, 0.94, 41.64], [-4.86, 0.93, 41.64], [-7.78, 3.66, 41.66], [-0.61, 2.41, 40.38], [-3.36, 4.8, 40.26], [-9.16, 5.24, 40.13], [-6.4, 2.22, 40.0], [-4.9, 3.68, 38.72], [-10.66, 3.66, 38.72], [-1.98, 0.93, 38.74], [-6.41, 5.14, 37.45], [-9.15, 2.07, 37.33], [-3.37, 2.5, 37.2], [-0.6, 4.95, 37.08], [-10.7, 0.94, 35.79], [-4.86, 0.93, 35.79], [-7.78, 3.66, 35.81], [-0.61, 2.41, 34.53], [-3.36, 4.8, 34.41], [-9.16, 5.24, 34.28], [-6.4, 2.22, 34.15], [-4.9, 3.68, 32.87], [-10.66, 3.66, 32.87], [-1.98, 0.93, 32.89], [-6.41, 5.14, 31.6], [-9.15, 2.07, 31.48], [-3.39, 2.46, 31.32], [-0.58, 5.0, 31.23], [-10.68, 1.0, 29.9], [-4.89, 0.86, 29.87], [-7.77, 3.65, 29.99], [-0.59, 2.68, 28.86], [-3.5, 4.57, 28.51], [-9.11, 5.18, 28.42], [-6.49, 2.2, 28.28], [-5.08, 3.57, 26.8], [-10.66, 3.67, 26.87], [-1.97, 0.97, 27.43], [-3.86, 1.62, 25.9], [-11.33, 0.85, 26.12]], "relaxed_positions_A": [[-5.8, 2.33, 7.38], [-7.73, 1.22, 6.77], [-7.73, 0.0, 8.8], [-5.8, 4.1, 8.89], [-5.79, 2.72, 10.83], [-7.73, 1.34, 10.79], [-7.73, 0.0, 12.74], [-5.8, 4.1, 12.74], [-5.8, 2.73, 14.67], [-7.73, 1.37, 14.67], [-7.73, 0.0, 16.6], [-5.8, 4.1, 16.6], [-5.8, 2.73, 18.53], [-7.73, 1.37, 18.53], [-7.7, 5.45, 20.45], [-5.79, 4.06, 20.53], [-5.74, 2.74, 22.55], [-7.69, 1.36, 22.42], [-7.73, 5.17, 24.04], [-5.74, 4.16, 24.54], [-1.94, 2.33, 7.38], [-3.87, 1.22, 6.77], [-3.86, 0.0, 8.8], [-1.93, 4.1, 8.89], [-1.93, 2.72, 10.83], [-3.86, 1.34, 10.79], [-3.86, 0.0, 12.74], [-1.93, 4.1, 12.74], [-1.93, 2.73, 14.67], [-3.86, 1.37, 14.67], [-3.86, 0.0, 16.6], [-1.93, 4.1, 16.6], [-1.93, 2.73, 18.53], [-3.86, 1.37, 18.53], [-3.87, 5.45, 20.44], [-1.94, 4.1, 20.45], [-1.95, 2.79, 22.44], [-3.84, 1.37, 22.33], [-3.73, 5.43, 24.21], [-1.89, 4.0, 24.43], [-9.66, 2.33, 7.38], [-0.0, 1.22, 6.77], [-0.0, 0.0, 8.8], [-9.66, 4.1, 8.89], [-9.66, 2.72, 10.83], [-11.59, 1.34, 10.79], [0.0, 0.0, 12.74], [-9.66, 4.1, 12.74], [-9.66, 2.73, 14.67], [0.0, 1.37, 14.67], [0.0, 0.0, 16.6], [-9.66, 4.1, 16.6], [-9.66, 2.73, 18.53], [0.0, 1.37, 18.53], [-0.01, 5.44, 20.42], [-9.64, 4.1, 20.49], [-9.66, 2.67, 22.4], [-0.02, 1.41, 22.28], [-0.07, 5.32, 24.0], [-9.7, 3.99, 24.37], [-6.2, 4.95, 49.24], [-9.47, 2.18, 49.2], [-10.33, 1.25, 47.27], [-5.34, 0.57, 47.19], [-7.93, 3.64, 47.87], [-0.62, 2.4, 46.25], [-3.35, 4.79, 46.14], [-9.07, 5.15, 45.98], [-6.53, 2.37, 45.89], [-4.9, 3.63, 44.58], [-10.65, 3.67, 44.58], [-1.98, 0.93, 44.6], [-6.42, 5.12, 43.32], [-9.16, 2.05, 43.2], [-3.38, 2.49, 43.07], [-0.61, 4.94, 42.95], [-10.7, 0.93, 41.66], [-4.87, 0.91, 41.66], [-7.79, 3.65, 41.68], [-0.62, 2.39, 40.39], [-3.37, 4.78, 40.27], [-9.17, 5.22, 40.15], [-6.4, 2.2, 40.02], [-4.91, 3.66, 38.74], [-10.66, 3.64, 38.73], [-1.99, 0.92, 38.75], [-6.42, 5.12, 37.47], [-9.16, 2.05, 37.35], [-3.38, 2.49, 37.22], [-0.61, 4.94, 37.1], [-10.7, 0.93, 35.81], [-4.87, 0.91, 35.81], [-7.79, 3.65, 35.83], [-0.62, 2.39, 34.55], [-3.37, 4.78, 34.43], [-9.17, 5.22, 34.3], [-6.4, 2.2, 34.17], [-4.91, 3.66, 32.89], [-10.66, 3.64, 32.89], [-1.99, 0.92, 32.9], [-6.42, 5.12, 31.62], [-9.16, 2.05, 31.5], [-3.4, 2.44, 31.34], [-0.59, 4.99, 31.25], [-10.68, 0.99, 29.91], [-4.9, 0.85, 29.89], [-7.78, 3.64, 30.0], [-0.61, 2.67, 28.89], [-3.52, 4.56, 28.52], [-9.14, 5.15, 28.43], [-6.51, 2.17, 28.28], [-5.11, 3.56, 26.8], [-10.69, 3.65, 26.87], [-1.99, 0.97, 27.47], [-3.81, 1.67, 25.89], [-11.35, 0.84, 26.14]], "largest_force_eV_per_A": 0.051}, "notes_on_the_results": {"warnings": ["ZnIn₂Se₄'s bare levels, and so the dipole, are those of its partly filled plane, and may be far from a real surface's. So may the line-up, where the crystals hardly bond.", "The joined cell has rearranged, moving an atom of Se in ZnIn₂Se₄ by 1.8 Å, and another search could end elsewhere."]}, "run_times": ["structure search with the learned potential PET-MAD and D3 (116 atoms): 252 s on 16 vCPUs (Intel Xeon).", "r²SCAN+rVV10 potentials and edges of a bulk crystal in our DFT code, 2 runs (2 to 7 atoms): 6 to 12 s each on 16 vCPUs (AMD EPYC).", "HSE06 band edges of a bulk crystal in our DFT code, 2 runs (2 to 7 atoms): 4 to 12 s each on 16 vCPUs (AMD EPYC).", "r²SCAN+rVV10 relaxation of a slab in our DFT code, 3 runs (56 to 116 atoms): 30 to 207 s each on 16 vCPUs (AMD EPYC, Intel Xeon).", "r²SCAN+rVV10 single point of a slab in our DFT code, 3 runs (56 to 116 atoms): 16 to 104 s each on 16 vCPUs (AMD EPYC, Intel Xeon)."]}